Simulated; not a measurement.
{"formula": "Ba2GaGeAs", "space_group": "P2_1/m", "property": "Bader charges", "method": {"name": "r²SCAN+rVV10, with Bader's analysis of the density", "program": "our DFT code", "known_error": "In our tests on over 100 crystals, our DFT code's and VASP's mean charges of an element differed by 0.01 e in the median, and by about 0.3 e at most, in perchlorates, where our DFT code's match a calculation with all the electrons."}, "notes": ["A Bader charge is not an oxidation state: in a salt it's usually smaller, and in an alloy it also counts how the atoms share the space.", "Our own script averages the atoms' charges, and gives any maximum of the density on a bond between two like atoms of a non-metal or metalloid to those atoms.", "Electrons between the atoms, as in an electride, count as an atom's unless the density has a maximum there."], "caution": "The crystal's structure or ground state is in some doubt; see the notes after the results.", "structure": {"cell": {"a": 7.968, "b": 4.389, "c": 9.876, "beta": 106.4}, "sites": [["Ba", "2e", 0.2054, 0.25, 0.4162], ["Ba", "2e", 0.2348, 0.25, 0.9549], ["Ga", "2e", 0.5192, 0.25, 0.7397], ["Ge", "2e", 0.6517, 0.25, 0.2967], ["As", "2e", 0.8298, 0.25, 0.8241]], "relaxed_in": "r²SCAN+rVV10", "starting_structure": "a guess, made by putting other elements into a structure that a learned potential had relaxed, and scaling its cell"}, "values": {"mean_charges_e": {"Ba": 1.29, "Ga": 0.02, "Ge": -1.16, "As": -1.44}, "mean_basin_volumes_Å3": {"Ba": 30.9, "Ga": 23.8, "Ge": 42.6, "As": 37.4}}, "ground_state": {"method": "r²SCAN+rVV10", "program": "our DFT code", "energy_above_hull_meV_per_atom": 87, "magnetic_order": "none"}, "notes_on_the_results": {"notes": ["The remaining notes are on the crystal's structure and ground state.", "The ground state's bands, in r²SCAN+rVV10, touch or overlap only slightly, and that functional can close a real gap."]}, "run_times": {"this_property": ["Our DFT code, r²SCAN+rVV10 single point with Bader charges (10 atoms, 120 k-points): 9 s on 16 vCPUs (AMD EPYC)."]}}